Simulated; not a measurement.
{"series": "Single impacts of Ar at 50 eV on Si(111), with one Cl on each top Si atom, along the normal", "what_changes": "the aim", "about": "These values are gathered from the members' own records, and the series may have further members that aren't given here. A pair of members is compared in the methods that have both. The methods disagree on it if two put it in opposite orders, each by more than any stated margin, and it's otherwise too close to tell if one is within that margin. Signs are counted likewise. A percentage is null where the mean size is within the margin. Agreement between methods doesn't show that they're right.", "quantities": [{"quantity": "the share of its energy that the projectile takes away, in %", "methods_and_checks": ["Each value is from one trajectory of a neutral atom into a slab at rest, by Born–Oppenheimer dynamics in VASP in the functional that is named. It hasn't been checked against measurements. The periodic cells are small, which can change what leaves and the damage. Such cells were tested against much larger ones with Ar, on a learned potential. Where either cell lost an atom off its top, both lost as many in about 70%. The counts of broken bonds differed by 28% of their mean. Bonds are judged by distance."], "members": [{"member": "a point 0.1 Å from the highest Si atom", "note": "In r²SCAN: The Ar is reflected, and keeps 1.21 eV (2.4% of its energy). Nothing else leaves within 328 fs. Once relaxed, atoms of the slab that have moved by over 1 Å: 2 Si and 1 Cl (the deepest began 7.0 Å beneath the host's top). The furthest move is 7.47 Å. Bonds between its remaining atoms that are broken: 4 Si–Si and 1 Si–Cl. New ones: 5 Si–Si and 1 Si–Cl (2.11 to 2.74 Å). Its own record lists a doubt.", "r²SCAN": 2.4}, {"member": "point 1 of an evenly scattered sequence", "note": "In r²SCAN: The Ar is still trapped at the end, and once relaxed lies 0.2 Å beneath the host's top, 3.05 Å from the nearest Si. Nothing leaves within 546 fs. Once relaxed, atoms of the slab that have moved by over 1 Å: 6 Si and 4 Cl (the deepest began 3.1 Å beneath the host's top), of which 1 took a like atom's place. The furthest move is 4.13 Å. Bonds between its remaining atoms that are broken: 10 Si–Si and 1 Si–Cl. New ones: 13 Si–Si and 1 Si–Cl (2.05 to 2.52 Å). Its own record lists a doubt.", "r²SCAN": 0.0}]}, {"quantity": "the projectile's greatest depth beneath the host's highest atom, in Å", "methods_and_checks": ["Each value is from one trajectory of a neutral atom into a slab at rest, by Born–Oppenheimer dynamics in VASP in the functional that is named. It hasn't been checked against measurements."], "members": [{"member": "a point 0.1 Å from the highest Si atom", "note": "Its own record lists a doubt.", "r²SCAN": -2.98}, {"member": "point 1 of an evenly scattered sequence", "note": "Its own record lists a doubt.", "r²SCAN": 1.01}]}, {"quantity": "the greatest kinetic energy of any of the slab's atoms, in eV", "methods_and_checks": ["Each value is from one trajectory of a neutral atom into a slab at rest, by Born–Oppenheimer dynamics in VASP in the functional that is named. It hasn't been checked against measurements."], "members": [{"member": "a point 0.1 Å from the highest Si atom", "note": "Its own record lists a doubt.", "r²SCAN": 37.87}, {"member": "point 1 of an evenly scattered sequence", "note": "Its own record lists a doubt.", "r²SCAN": 21.8}]}, {"quantity": "the potential energy at the step with the greatest force on the projectile, in eV", "methods_and_checks": ["Single points in VASP on structures from one r²SCAN trajectory for each member, counted from the slab at rest and the projectile far away. All the methods share those structures, and what an impact leaves is partly chance, so their agreement doesn't make a jump between members a trend. No such energy has been checked against a measurement."], "members": [{"member": "a point 0.1 Å from the highest Si atom", "note": "Its own record lists a doubt.", "r²SCAN": 26.82, "r²SCAN+rVV10": 26.69, "PBEsol": 25.75, "RPBE": 26.84}, {"member": "point 1 of an evenly scattered sequence", "note": "Its own record lists a doubt.", "r²SCAN": 23.2, "r²SCAN+rVV10": 23.0, "PBEsol": 22.1, "RPBE": 23.84}], "agreement": {"margin": 0.2, "all methods": {"on_each_member's_sign": {"agree": 2, "disagree": 0}, "on_each_pair's_order": {"agree": 1, "disagree": 0}}, "r²SCAN+rVV10 against r²SCAN": {"on_each_member's_sign": {"agree": 2, "disagree": 0}, "on_each_pair's_order": {"agree": 1, "disagree": 0}, "mean_difference": -0.165, "mean_absolute_difference_as_percent_of_the_mean_size": 0.7, "mean_absolute_difference_in_changes_between_members_as_percent_of_their_mean_size": 1.9}, "PBEsol against r²SCAN": {"on_each_member's_sign": {"agree": 2, "disagree": 0}, "on_each_pair's_order": {"agree": 1, "disagree": 0}, "mean_difference": -1.08, "mean_absolute_difference_as_percent_of_the_mean_size": 4.3, "mean_absolute_difference_in_changes_between_members_as_percent_of_their_mean_size": 0.8}, "RPBE against r²SCAN": {"on_each_member's_sign": {"agree": 2, "disagree": 0}, "on_each_pair's_order": {"agree": 1, "disagree": 0}, "mean_difference": 0.33, "mean_absolute_difference_as_percent_of_the_mean_size": 1.3, "mean_absolute_difference_in_changes_between_members_as_percent_of_their_mean_size": 17.1}}}, {"quantity": "the lasting energy of the relaxed slab and of all that left it, in eV", "methods_and_checks": ["Single points in VASP on structures from one r²SCAN trajectory for each member, counted from the slab at rest and the projectile far away. All the methods share those structures, and what an impact leaves is partly chance, so their agreement doesn't make a jump between members a trend. No such energy has been checked against a measurement. The periodic cells are small, which can change what leaves and the damage. Such cells were tested against much larger ones with Ar, on a learned potential. Where either cell lost an atom off its top, both lost as many in about 70%. The counts of broken bonds differed by 28% of their mean. Bonds are judged by distance."], "members": [{"member": "a point 0.1 Å from the highest Si atom", "note": "One k-point couples the damage to its periodic images, so each method's value includes +0.25 eV, by which a shifted 2×2 mesh changes r²SCAN's on the same structures. Its own record lists a doubt.", "r²SCAN": 7.26, "r²SCAN+rVV10": 7.19, "PBEsol": 6.0, "RPBE": 6.59}, {"member": "point 1 of an evenly scattered sequence", "note": "One k-point couples the damage to its periodic images, so each method's value includes +0.01 eV, by which a shifted 2×2 mesh changes r²SCAN's on the same structures. Its own record lists a doubt.", "r²SCAN": 11.11, "r²SCAN+rVV10": 10.91, "PBEsol": 9.36, "RPBE": 10.54}], "agreement": {"margin": 0.3, "all methods": {"on_each_member's_sign": {"agree": 2, "disagree": 0}, "on_each_pair's_order": {"agree": 1, "disagree": 0}}, "r²SCAN+rVV10 against r²SCAN": {"on_each_member's_sign": {"agree": 2, "disagree": 0}, "on_each_pair's_order": {"agree": 1, "disagree": 0}, "mean_difference": -0.135, "mean_absolute_difference_as_percent_of_the_mean_size": 1.5, "mean_absolute_difference_in_changes_between_members_as_percent_of_their_mean_size": 3.4}, "PBEsol against r²SCAN": {"on_each_member's_sign": {"agree": 2, "disagree": 0}, "on_each_pair's_order": {"agree": 1, "disagree": 0}, "mean_difference": -1.5, "mean_absolute_difference_as_percent_of_the_mean_size": 16.4, "mean_absolute_difference_in_changes_between_members_as_percent_of_their_mean_size": 12.7}, "RPBE against r²SCAN": {"on_each_member's_sign": {"agree": 2, "disagree": 0}, "on_each_pair's_order": {"agree": 1, "disagree": 0}, "mean_difference": -0.62, "mean_absolute_difference_as_percent_of_the_mean_size": 6.8, "mean_absolute_difference_in_changes_between_members_as_percent_of_their_mean_size": 2.6}}}]}